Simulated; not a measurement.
{"series": "Pairs of a vacancy of B with a defect on a site of B in zinc-blende BAs, at the charge -2", "what_changes": "the partner", "about": "These values are gathered from the members' own records, and the series may have further members that aren't given here. A pair of members is compared in the methods that have both. The methods disagree on it if two put it in opposite orders, each by more than any stated margin, and it's otherwise too close to tell if one is within that margin. Signs are counted likewise. A percentage is null where the mean size is within the margin. Agreement between methods doesn't show that they're right.", "quantities": [{"quantity": "the relaxation volume with the Fermi level tied to the valence band's edge, in Å³", "methods_and_checks": ["Plane-wave PAW DFT, from supercells' stresses, with each method on its own lattice. Against measurements, and as a share of their mean size, HSE06 missed the volumes of 12 dopants in Si, Ge, GaAs and diamond by 20% on average, the pressure shifts of 16 levels in Si, Ge, GaAs and InP by 19%, and the traceless dipoles of 6 defects in Si and diamond by 26%, with every clear sign right. Most of those levels' shifts are largely the band's own. No other host was checked, and so no oxide or nitride."], "members": [{"member": "Be on a site of B", "note": "In the search this pair lay above its separated parts at every Fermi level, so it isn't bound, and would last only while they can't move.", "HSE06": 1.7, "DD-r²SCAN": 2.2, "r²SCAN": 2.4, "HSEsol": 1.1}, {"member": "Si on a site of B", "HSE06": 11.0, "DD-r²SCAN": 11.4, "r²SCAN": 11.4}], "agreement": {"margin": 0.7, "all methods": {"on_each_member's_sign": {"agree": 2, "disagree": 0}, "on_each_pair's_order": {"agree": 1, "disagree": 0}}, "DD-r²SCAN against HSE06": {"on_each_member's_sign": {"agree": 2, "disagree": 0}, "on_each_pair's_order": {"agree": 1, "disagree": 0}, "mean_difference": 0.45, "mean_absolute_difference_as_percent_of_the_mean_size": 7.1, "mean_absolute_difference_in_changes_between_members_as_percent_of_their_mean_size": 1.1}, "r²SCAN against HSE06": {"on_each_member's_sign": {"agree": 2, "disagree": 0}, "on_each_pair's_order": {"agree": 1, "disagree": 0}, "mean_difference": 0.55, "mean_absolute_difference_as_percent_of_the_mean_size": 8.7, "mean_absolute_difference_in_changes_between_members_as_percent_of_their_mean_size": 3.2}}}]}